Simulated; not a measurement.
{"formula": "Ra6Ru3O12Cl2", "space_group": "P-3m1", "property": "Bader charges", "method": {"name": "r²SCAN, with Bader's analysis of the density", "program": "our DFT code", "known_error": "In our tests on over 100 crystals, our DFT code's and VASP's mean charges of an element differed by 0.01 e in the median, and by about 0.3 e at most, in perchlorates, where our DFT code's match a calculation with all the electrons."}, "notes": ["Sites are numbered by element in the order of the structure's list, and are given only where an element's atoms differ by 0.05 e or more.", "A range is over the atoms of one site, which the magnetic order or its distortion makes unlike.", "A Bader charge is not an oxidation state: in a salt it's usually smaller, and in an alloy it also counts how the atoms share the space.", "Our own script averages the atoms' charges, and gives any maximum of the density on a bond between two like atoms of a non-metal or metalloid to those atoms.", "The values leave out spin–orbit coupling.", "The remaining notes are on the crystal's structure and ground state.", "Nearly all the compounds of Ra from which the hull is built are copies of like elements' compounds, so a missing competing phase is likelier than usual.", "The magnetic orders were compared without spin–orbit coupling, which is strong on Ru, and can change which is lowest.", "r²SCAN can choose the wrong magnetic order, or give one to a crystal that really has none."], "caution": "The crystal's structure or ground state is in some doubt; see the notes after the results.", "values": {"mean_charges_e": {"Ra": 1.65, "Ru": 1.92, "O": -1.16, "Cl": -0.86}, "charges_of_unlike_sites_e": {"Ru1": 1.83, "Ru2": {"from": 1.93, "to": 2.0}}, "mean_basin_volumes_Å3": {"Ra": 28.0, "Ru": 10.1, "O": 14.0, "Cl": 38.4}}, "structure": {"cell": {"a": 5.976, "c": 15.271}, "sites": [["Ra", "2d", "1/3", "2/3", 0.0766], ["Ra", "2d", "1/3", "2/3", 0.3593], ["Ra", "2d", "1/3", "2/3", 0.7884], ["Ru", "1a", 0, 0, 0], ["Ru", "2c", 0, 0, 0.1727], ["O", "6i", 0.1515, 0.8485, 0.9199], ["O", "6i", 0.157, 0.843, 0.2347], ["Cl", "2d", "1/3", "2/3", 0.5768]], "relaxed_in": "r²SCAN", "starting_structure": "a guess, made by putting other elements into another crystal's structure, with its cell estimated from like compounds, by learned potentials and a fit to DFT's volumes"}, "ground_state": {"method": "r²SCAN", "program": "our DFT code", "energy_above_hull_meV_per_atom": 7, "magnetic_order": "antiferromagnetic"}, "notes_on_the_results": {"notes": ["The basins leave out 6% of the cell, where the density is under 0.001 electrons per bohr³.", "The remaining notes are on the crystal's structure and ground state.", "In its magnetic order, a distortion shifts atoms by up to 0.03 Å, which is averaged out in the structure that is given.", "Without a U, the gap in r²SCAN of a compound with moments on an open d shell can be several times too narrow."]}, "run_times": {"this_property": ["Our DFT code, r²SCAN single point with Bader charges (46 atoms, 96 k-points, spin-polarised): 7.8 min on 16 vCPUs (Intel Xeon)."]}}